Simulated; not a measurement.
{"series": "Selective deposition: Hf(NMe₂)₄ [tetrakis(dimethylamido)hafnium] on a layer of each inhibitor on bare W(110)", "what_changes": "the inhibitor", "about": "These values are gathered from the members' own records, and the series may have further members that aren't given here. A pair of members is compared in the methods that have both. The methods disagree on it if two put it in opposite orders, each by more than any stated margin, and it's otherwise too close to tell if one is within that margin. Signs are counted likewise. A percentage is null where the mean size is within the margin. Agreement between methods doesn't show that they're right.", "quantities": [{"quantity": "the whole precursor's adsorption energy on the full layer, in eV", "methods_and_checks": ["Plane-wave PAW DFT on slabs in the DFT code. Learned potentials proposed the structures, r²SCAN+rVV10 converged them, and any other method is a single point on those. Energies have no zero-point terms. Each member has the fastest of its searched reactions, by transition-state theory at 250 °C and 10 Pa, so the sort can change along the series. A product can fall back until its by-product leaves, or until a further step uses it up, which is assumed to take a second. An H atom that splits off an arriving molecule on a metal is assumed not to return. The layer is one packing in a small periodic cell, on an ideal slab, and a missing molecule repeats in every cell. A real layer has a range of gaps, and boundaries and dirt, and can spread aside to make room. A co-reactant can also change it, as by hydrolysing a silane's remaining ligands. So these numbers don't say whether a real film grows. No barrier in a layer has been checked against a measurement. Forty cases on layers were searched again, from another seed and with twice the effort. In r²SCAN+rVV10, 76 bound states moved by 0.06 eV on average (5% of the binding), and three were lower by 0.2 to 0.9 eV. 126 reactions' tops moved by 0.15 eV (13% of their mean distance from the gas's level): 12 were lower by 0.2 to 1.3 eV, and 14 higher by 0.2 to 1.0. So the fastest rate at 250 °C moved over a hundredfold on 17 of 75 faces. Both searches share their potentials and their rules for sites, and can miss the same path. These are calculated steps on ideal slabs, and no forecast of whether or where a film grows, even where the methods agree. A rule that we built on such steps called 22 of 50 published cases of selective deposition rightly (44%), where always saying “no selectivity” gets 25."], "members": [{"member": "APTES [(3-aminopropyl)triethoxysilane]", "r²SCAN+rVV10": -0.71, "rev-vdW-DF2": -0.62, "optB88-vdW": -0.91}, {"member": "AcOH [acetic acid]", "r²SCAN+rVV10": -0.6, "rev-vdW-DF2": -0.51, "optB88-vdW": -0.77}, {"member": "BuCCH [1-hexyne]", "r²SCAN+rVV10": -0.66, "rev-vdW-DF2": -0.55, "optB88-vdW": -0.85}, {"member": "BuCHCH₂ [1-hexene]", "r²SCAN+rVV10": -0.88, "rev-vdW-DF2": -0.78, "optB88-vdW": -1.14}, {"member": "BuCN [pentanenitrile]", "r²SCAN+rVV10": -0.92, "rev-vdW-DF2": -0.77, "optB88-vdW": -1.08}, {"member": "CF₃COOH [trifluoroacetic acid]", "note": "It's held by a transfer of charge, with no bond, and so this depends on its coverage.", "r²SCAN+rVV10": -1.31, "rev-vdW-DF2": -1.1, "optB88-vdW": -1.49}, {"member": "C₆H₆ [benzene]", "r²SCAN+rVV10": -0.96, "rev-vdW-DF2": -0.79, "optB88-vdW": -1.08}, {"member": "EtI [iodoethane]", "r²SCAN+rVV10": -0.82, "rev-vdW-DF2": -0.67, "optB88-vdW": -0.95}, {"member": "EtOH [ethanol]", "r²SCAN+rVV10": -0.73, "rev-vdW-DF2": -0.61, "optB88-vdW": -0.92}, {"member": "EtSH [ethanethiol]", "r²SCAN+rVV10": -0.55, "rev-vdW-DF2": -0.43, "optB88-vdW": -0.71}, {"member": "Et₂S [diethyl sulfide]", "r²SCAN+rVV10": -0.77, "optB88-vdW": -0.94}, {"member": "Et₂S₂ [diethyl disulfide]", "r²SCAN+rVV10": -0.73, "rev-vdW-DF2": -0.62, "optB88-vdW": -0.94}, {"member": "HBpin [pinacolborane]", "r²SCAN+rVV10": -0.77, "rev-vdW-DF2": -0.66, "optB88-vdW": -0.97}, {"member": "HCOOH [formic acid]", "r²SCAN+rVV10": -1.22, "rev-vdW-DF2": -0.99, "optB88-vdW": -1.29}, {"member": "Hacac [acetylacetone (enol)]", "r²SCAN+rVV10": -0.78, "rev-vdW-DF2": -0.64, "optB88-vdW": -0.93}, {"member": "Hhfac [hexafluoroacetylacetone (enol)]", "r²SCAN+rVV10": -1.08, "rev-vdW-DF2": -0.84, "optB88-vdW": -1.19}, {"member": "Hthd [2,2,6,6-tetramethyl-3,5-heptanedione (enol)]", "r²SCAN+rVV10": -0.93, "optB88-vdW": -1.08}, {"member": "IMe [1,3-dimethylimidazol-2-ylidene]", "r²SCAN+rVV10": -0.75, "rev-vdW-DF2": -0.59, "optB88-vdW": -0.88}, {"member": "IiPr [1,3-diisopropylimidazol-2-ylidene]", "r²SCAN+rVV10": -1.11, "rev-vdW-DF2": -0.93, "optB88-vdW": -1.25}, {"member": "MeSH [methanethiol]", "r²SCAN+rVV10": -0.8, "rev-vdW-DF2": -0.64, "optB88-vdW": -0.94}, {"member": "NMe₃ [trimethylamine]", "r²SCAN+rVV10": -0.75, "rev-vdW-DF2": -0.61, "optB88-vdW": -0.86}, {"member": "PhCOOH [benzoic acid]", "r²SCAN+rVV10": -0.91, "rev-vdW-DF2": -0.76, "optB88-vdW": -1.06}, {"member": "PhNMe₂ [N,N-dimethylaniline]", "r²SCAN+rVV10": -0.91, "rev-vdW-DF2": -0.76, "optB88-vdW": -1.05}, {"member": "PhPO₃H₂ [phenylphosphonic acid]", "r²SCAN+rVV10": -1.03, "rev-vdW-DF2": -0.83, "optB88-vdW": -1.12}, {"member": "PhSH [benzenethiol]", "r²SCAN+rVV10": -0.89, "rev-vdW-DF2": -0.73, "optB88-vdW": -0.99}, {"member": "Si(nBu)(OH)₃ [butyltrihydroxysilane]", "r²SCAN+rVV10": -0.58, "rev-vdW-DF2": -0.49, "optB88-vdW": -0.77}, {"member": "Si(nPr)(OMe)₃ [trimethoxy(propyl)silane]", "r²SCAN+rVV10": -0.89, "rev-vdW-DF2": -0.74, "optB88-vdW": -1.1}, {"member": "Si(nPr)Cl₃ [trichloro(propyl)silane]", "r²SCAN+rVV10": -1.56, "rev-vdW-DF2": -1.16, "optB88-vdW": -1.44}, {"member": "SiH₃(nBu) [butylsilane]", "r²SCAN+rVV10": -0.62, "rev-vdW-DF2": -0.54, "optB88-vdW": -0.85}, {"member": "SiMe(NMe₂)₃ [tris(dimethylamino)(methyl)silane]", "r²SCAN+rVV10": -0.93, "rev-vdW-DF2": -0.8, "optB88-vdW": -1.08}, {"member": "SiMe₂(C₂H₄CF₃)(NMe₂) [(dimethylamino)dimethyl(3,3,3-trifluoropropyl)silane]", "r²SCAN+rVV10": -1.13, "rev-vdW-DF2": -0.96, "optB88-vdW": -1.38}, {"member": "SiMe₂(NMe₂)₂ [bis(dimethylamino)dimethylsilane]", "r²SCAN+rVV10": -0.78, "rev-vdW-DF2": -0.64, "optB88-vdW": -0.93}, {"member": "SiMe₂(nBu)(NMe₂) [butyl(dimethylamino)dimethylsilane]", "r²SCAN+rVV10": -0.92, "rev-vdW-DF2": -0.81, "optB88-vdW": -1.21}, {"member": "SiMe₂(nOct)(NMe₂) [(dimethylamino)dimethyl(octyl)silane]", "r²SCAN+rVV10": -0.75, "rev-vdW-DF2": -0.69, "optB88-vdW": -1.08}, {"member": "SiMe₂(tBu)(NMe₂) [(tert-butyl)(dimethylamino)dimethylsilane]", "r²SCAN+rVV10": -0.75, "optB88-vdW": -0.95}, {"member": "SiMe₂Cl₂ [dichlorodimethylsilane]", "r²SCAN+rVV10": -0.86, "rev-vdW-DF2": -0.64, "optB88-vdW": -0.92}, {"member": "SiMe₃(NEt₂) [(diethylamino)trimethylsilane]", "r²SCAN+rVV10": -0.84, "rev-vdW-DF2": -0.71, "optB88-vdW": -1.03}, {"member": "SiMe₃(NHSiMe₃) [hexamethyldisilazane]", "r²SCAN+rVV10": -0.67, "rev-vdW-DF2": -0.55, "optB88-vdW": -0.79}, {"member": "SiMe₃(NMe₂) [(dimethylamino)trimethylsilane]", "r²SCAN+rVV10": -0.69, "rev-vdW-DF2": -0.57, "optB88-vdW": -0.89}, {"member": "SiMe₃(OMe) [methoxytrimethylsilane]", "r²SCAN+rVV10": -0.66, "rev-vdW-DF2": -0.51, "optB88-vdW": -0.8}, {"member": "SiMe₃Cl [chlorotrimethylsilane]", "r²SCAN+rVV10": -0.95, "rev-vdW-DF2": -0.83, "optB88-vdW": -1.14}, {"member": "SiPh(OMe)₃ [trimethoxy(phenyl)silane]", "r²SCAN+rVV10": -1.09, "rev-vdW-DF2": -0.94, "optB88-vdW": -1.3}, {"member": "acetone", "r²SCAN+rVV10": -0.8, "rev-vdW-DF2": -0.66, "optB88-vdW": -0.96}, {"member": "aniline", "r²SCAN+rVV10": -0.97, "rev-vdW-DF2": -0.82, "optB88-vdW": -1.12}, {"member": "benzaldehyde", "r²SCAN+rVV10": -0.96, "rev-vdW-DF2": -0.68, "optB88-vdW": -0.95}, {"member": "benzotriazole", "r²SCAN+rVV10": -1.12, "rev-vdW-DF2": -0.94, "optB88-vdW": -1.25}, {"member": "butanal", "r²SCAN+rVV10": -0.71, "rev-vdW-DF2": -0.57, "optB88-vdW": -0.91}, {"member": "ethanedithiol [1,2-ethanedithiol]", "r²SCAN+rVV10": -0.84, "rev-vdW-DF2": -0.74, "optB88-vdW": -1.08}, {"member": "hexyne [3-hexyne]", "r²SCAN+rVV10": -0.74, "rev-vdW-DF2": -0.62, "optB88-vdW": -0.92}, {"member": "iPrOH [isopropanol]", "r²SCAN+rVV10": -0.74, "rev-vdW-DF2": -0.6, "optB88-vdW": -0.89}, {"member": "imidazole", "r²SCAN+rVV10": -0.75, "rev-vdW-DF2": -0.59, "optB88-vdW": -0.86}, {"member": "nPrCOOH [butanoic acid]", "r²SCAN+rVV10": -0.98, "rev-vdW-DF2": -0.78, "optB88-vdW": -1.2}, {"member": "phenol", "r²SCAN+rVV10": -1.03, "rev-vdW-DF2": -0.85, "optB88-vdW": -1.19}, {"member": "pyrrole", "r²SCAN+rVV10": -1.12, "rev-vdW-DF2": -0.91, "optB88-vdW": -1.28}, {"member": "thiophene", "r²SCAN+rVV10": -0.99, "rev-vdW-DF2": -0.85, "optB88-vdW": -1.14}, {"member": "toluidine [p-toluidine]", "r²SCAN+rVV10": -0.98, "rev-vdW-DF2": -0.83, "optB88-vdW": -1.12}, {"member": "triazole [1,2,4-triazole]", "r²SCAN+rVV10": -1.3, "rev-vdW-DF2": -1.15, "optB88-vdW": -1.51}]}, {"quantity": "the energy of the fastest reaction's top on the full layer, from the reactants, in eV"}, {"quantity": "the whole precursor's adsorption energy on the layer with one molecule missing, in eV", "methods_and_checks": ["Plane-wave PAW DFT on slabs in the DFT code. Learned potentials proposed the structures, r²SCAN+rVV10 converged them, and any other method is a single point on those. Energies have no zero-point terms. Each member has the fastest of its searched reactions, by transition-state theory at 250 °C and 10 Pa, so the sort can change along the series. A product can fall back until its by-product leaves, or until a further step uses it up, which is assumed to take a second. An H atom that splits off an arriving molecule on a metal is assumed not to return. The layer is one packing in a small periodic cell, on an ideal slab, and a missing molecule repeats in every cell. A real layer has a range of gaps, and boundaries and dirt, and can spread aside to make room. A co-reactant can also change it, as by hydrolysing a silane's remaining ligands. So these numbers don't say whether a real film grows. No barrier in a layer has been checked against a measurement. Forty cases on layers were searched again, from another seed and with twice the effort. In r²SCAN+rVV10, 76 bound states moved by 0.06 eV on average (5% of the binding), and three were lower by 0.2 to 0.9 eV. 126 reactions' tops moved by 0.15 eV (13% of their mean distance from the gas's level): 12 were lower by 0.2 to 1.3 eV, and 14 higher by 0.2 to 1.0. So the fastest rate at 250 °C moved over a hundredfold on 17 of 75 faces. Both searches share their potentials and their rules for sites, and can miss the same path. These are calculated steps on ideal slabs, and no forecast of whether or where a film grows, even where the methods agree. A rule that we built on such steps called 22 of 50 published cases of selective deposition rightly (44%), where always saying “no selectivity” gets 25."], "members": [{"member": "APTES [(3-aminopropyl)triethoxysilane]", "r²SCAN+rVV10": -2.53, "rev-vdW-DF2": -2.02, "optB88-vdW": -2.18}, {"member": "AcOH [acetic acid]", "r²SCAN+rVV10": -0.54, "rev-vdW-DF2": -0.44, "optB88-vdW": -0.7}, {"member": "BuCCH [1-hexyne]", "r²SCAN+rVV10": -0.59, "rev-vdW-DF2": -0.48, "optB88-vdW": -0.76}, {"member": "BuCHCH₂ [1-hexene]", "r²SCAN+rVV10": -0.94, "rev-vdW-DF2": -0.79, "optB88-vdW": -1.16}, {"member": "BuCN [pentanenitrile]", "r²SCAN+rVV10": -1.06, "rev-vdW-DF2": -0.89, "optB88-vdW": -1.19}, {"member": "CF₃COOH [trifluoroacetic acid]", "note": "It's held by a transfer of charge, with no bond, and so this depends on its coverage.", "r²SCAN+rVV10": -1.46, "rev-vdW-DF2": -1.27, "optB88-vdW": -1.67}, {"member": "C₆H₆ [benzene]", "r²SCAN+rVV10": -1.32, "rev-vdW-DF2": -0.9, "optB88-vdW": -1.09}, {"member": "EtI [iodoethane]", "r²SCAN+rVV10": -1.06, "rev-vdW-DF2": -0.85, "optB88-vdW": -1.11}, {"member": "EtOH [ethanol]", "r²SCAN+rVV10": -0.71, "rev-vdW-DF2": -0.57, "optB88-vdW": -0.84}, {"member": "EtSH [ethanethiol]", "r²SCAN+rVV10": -0.69, "rev-vdW-DF2": -0.47, "optB88-vdW": -0.71}, {"member": "Et₂S [diethyl sulfide]", "r²SCAN+rVV10": -0.98, "rev-vdW-DF2": -0.8, "optB88-vdW": -1.11}, {"member": "Et₂S₂ [diethyl disulfide]", "r²SCAN+rVV10": -0.91, "rev-vdW-DF2": -0.79, "optB88-vdW": -1.13}, {"member": "HBpin [pinacolborane]", "r²SCAN+rVV10": -1.17, "rev-vdW-DF2": -1.0, "optB88-vdW": -1.37}, {"member": "HCOOH [formic acid]", "note": "The full layer's own pose binds less well without the missing molecule.", "r²SCAN+rVV10": -0.95, "rev-vdW-DF2": -0.74, "optB88-vdW": -1.05}, {"member": "Hacac [acetylacetone (enol)]", "r²SCAN+rVV10": -0.92, "rev-vdW-DF2": -0.73, "optB88-vdW": -0.99}, {"member": "Hhfac [hexafluoroacetylacetone (enol)]", "r²SCAN+rVV10": -1.44, "rev-vdW-DF2": -1.17, "optB88-vdW": -1.47}, {"member": "Hthd [2,2,6,6-tetramethyl-3,5-heptanedione (enol)]", "r²SCAN+rVV10": -3.34, "rev-vdW-DF2": -2.72, "optB88-vdW": -2.79}, {"member": "IMe [1,3-dimethylimidazol-2-ylidene]", "r²SCAN+rVV10": -1.03, "rev-vdW-DF2": -0.85, "optB88-vdW": -1.18}, {"member": "IiPr [1,3-diisopropylimidazol-2-ylidene]", "r²SCAN+rVV10": -2.89, "rev-vdW-DF2": -2.37, "optB88-vdW": -2.48}, {"member": "MeSH [methanethiol]", "r²SCAN+rVV10": -0.83, "rev-vdW-DF2": -0.67, "optB88-vdW": -0.97}, {"member": "NMe₃ [trimethylamine]", "r²SCAN+rVV10": -0.9, "rev-vdW-DF2": -0.73, "optB88-vdW": -1.01}, {"member": "PhCOOH [benzoic acid]", "r²SCAN+rVV10": -2.3, "rev-vdW-DF2": -1.66, "optB88-vdW": -1.68}, {"member": "PhNMe₂ [N,N-dimethylaniline]", "r²SCAN+rVV10": -1.27, "rev-vdW-DF2": -0.79, "optB88-vdW": -0.92}, {"member": "PhPO₃H₂ [phenylphosphonic acid]", "r²SCAN+rVV10": -2.6, "rev-vdW-DF2": -1.98, "optB88-vdW": -2.09}, {"member": "PhSH [benzenethiol]", "r²SCAN+rVV10": -2.33, "rev-vdW-DF2": -1.85, "optB88-vdW": -1.95}, {"member": "Si(nBu)(OH)₃ [butyltrihydroxysilane]", "r²SCAN+rVV10": -0.61, "rev-vdW-DF2": -0.54, "optB88-vdW": -0.83}, {"member": "Si(nPr)(OMe)₃ [trimethoxy(propyl)silane]", "r²SCAN+rVV10": -1.97, "rev-vdW-DF2": -1.56, "optB88-vdW": -1.9}, {"member": "Si(nPr)Cl₃ [trichloro(propyl)silane]", "r²SCAN+rVV10": -3.85, "rev-vdW-DF2": -3.3, "optB88-vdW": -3.36}, {"member": "SiH₃(nBu) [butylsilane]", "r²SCAN+rVV10": -0.84, "rev-vdW-DF2": -0.73, "optB88-vdW": -1.13}, {"member": "SiMe(NMe₂)₃ [tris(dimethylamino)(methyl)silane]", "r²SCAN+rVV10": -2.25, "rev-vdW-DF2": -1.65, "optB88-vdW": -1.7}, {"member": "SiMe₂(C₂H₄CF₃)(NMe₂) [(dimethylamino)dimethyl(3,3,3-trifluoropropyl)silane]", "r²SCAN+rVV10": -2.94, "rev-vdW-DF2": -2.42, "optB88-vdW": -2.51}, {"member": "SiMe₂(NMe₂)₂ [bis(dimethylamino)dimethylsilane]", "r²SCAN+rVV10": -2.44, "rev-vdW-DF2": -1.96, "optB88-vdW": -2.12}, {"member": "SiMe₂(nBu)(NMe₂) [butyl(dimethylamino)dimethylsilane]", "r²SCAN+rVV10": -0.87, "optB88-vdW": -1.04}, {"member": "SiMe₂(nOct)(NMe₂) [(dimethylamino)dimethyl(octyl)silane]", "r²SCAN+rVV10": -1.14, "rev-vdW-DF2": -1.0, "optB88-vdW": -1.33}, {"member": "SiMe₂(tBu)(NMe₂) [(tert-butyl)(dimethylamino)dimethylsilane]", "r²SCAN+rVV10": -1.17, "rev-vdW-DF2": -0.71, "optB88-vdW": -0.98}, {"member": "SiMe₂Cl₂ [dichlorodimethylsilane]", "r²SCAN+rVV10": -1.1, "rev-vdW-DF2": -0.86, "optB88-vdW": -1.12}, {"member": "SiMe₃(NEt₂) [(diethylamino)trimethylsilane]", "r²SCAN+rVV10": -1.81, "rev-vdW-DF2": -1.32, "optB88-vdW": -1.58}, {"member": "SiMe₃(NHSiMe₃) [hexamethyldisilazane]", "note": "No sound bound state of the whole precursor was found."}, {"member": "SiMe₃(NMe₂) [(dimethylamino)trimethylsilane]", "r²SCAN+rVV10": -2.35, "rev-vdW-DF2": -1.78, "optB88-vdW": -1.86}, {"member": "SiMe₃(OMe) [methoxytrimethylsilane]", "r²SCAN+rVV10": -1.06, "rev-vdW-DF2": -0.9, "optB88-vdW": -1.25}, {"member": "SiMe₃Cl [chlorotrimethylsilane]", "r²SCAN+rVV10": -2.42, "rev-vdW-DF2": -2.01, "optB88-vdW": -2.23}, {"member": "SiPh(OMe)₃ [trimethoxy(phenyl)silane]", "r²SCAN+rVV10": -2.85, "rev-vdW-DF2": -2.35, "optB88-vdW": -2.5}, {"member": "acetone", "r²SCAN+rVV10": -0.95, "rev-vdW-DF2": -0.79, "optB88-vdW": -1.1}, {"member": "aniline", "r²SCAN+rVV10": -1.08, "rev-vdW-DF2": -0.88, "optB88-vdW": -1.17}, {"member": "benzaldehyde", "r²SCAN+rVV10": -2.49, "rev-vdW-DF2": -1.92, "optB88-vdW": -1.93}, {"member": "benzotriazole", "r²SCAN+rVV10": -2.44, "rev-vdW-DF2": -1.83, "optB88-vdW": -1.83}, {"member": "butanal", "r²SCAN+rVV10": -1.18, "rev-vdW-DF2": -0.93, "optB88-vdW": -1.3}, {"member": "ethanedithiol [1,2-ethanedithiol]", "r²SCAN+rVV10": -1.08, "rev-vdW-DF2": -0.92, "optB88-vdW": -1.26}, {"member": "hexyne [3-hexyne]", "r²SCAN+rVV10": -0.89, "rev-vdW-DF2": -0.73, "optB88-vdW": -1.06}, {"member": "iPrOH [isopropanol]", "rev-vdW-DF2": -0.6, "optB88-vdW": -0.87}, {"member": "imidazole", "r²SCAN+rVV10": -1.2, "rev-vdW-DF2": -1.02, "optB88-vdW": -1.28}, {"member": "nPrCOOH [butanoic acid]", "r²SCAN+rVV10": -1.24, "rev-vdW-DF2": -1.09, "optB88-vdW": -1.52}, {"member": "phenol", "r²SCAN+rVV10": -1.1, "rev-vdW-DF2": -0.87, "optB88-vdW": -1.15}, {"member": "pyrrole", "r²SCAN+rVV10": -1.18, "rev-vdW-DF2": -0.97, "optB88-vdW": -1.32}, {"member": "thiophene", "r²SCAN+rVV10": -1.13, "rev-vdW-DF2": -0.94, "optB88-vdW": -1.17}, {"member": "toluidine [p-toluidine]", "r²SCAN+rVV10": -1.16, "rev-vdW-DF2": -0.74, "optB88-vdW": -0.86}, {"member": "triazole [1,2,4-triazole]", "r²SCAN+rVV10": -2.05, "rev-vdW-DF2": -1.65, "optB88-vdW": -1.81}]}, {"quantity": "the energy of the fastest reaction's top on the layer with one molecule missing, from the reactants, in eV"}]}